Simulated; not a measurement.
{"material": "amorphous Al₅₃Sr₃₀Si₁₇ oxide", "family": "silicate, aluminate and oxynitride glasses", "design": {"Al": 53, "Mg": 0, "Sr": 30, "La": 0, "Y": 0, "Sc": 0, "Ta": 0, "Ti": 0, "nitrogen": 0}, "nominal_atomic_percent": {"Al": 21.77, "Sr": 12.32, "Si": 6.98, "O": 58.93}, "method": "One small cell of this glass, which a learned potential quenched from the melt. r²SCAN in the DFT code relaxed the atoms without spin, in a cell whose volume the potential had set, and HSE06 was run on the result. A gap lies between a cell's highest filled and lowest empty levels at Γ, so tail and defect states count. The formation energy is from the elements' crystals and O₂ and N₂ molecules, with no correction. The quench is many orders of magnitude faster than any real melt's, and the glass has no hydrogen or pores, so a deposited film may be denser or lighter. This composition may crystallise or unmix when it is really melted.", "check_against_measurements": "None of these values has been checked against measurements.", "atoms_in_the_cell": {"Al": 18, "O": 49, "Si": 6, "Sr": 10}, "shows_crystalline_order": false, "formation_energy_ev_per_atom": -3.177, "r2scan_gap_ev": 4.303, "hse06_gap_ev": 5.34, "relaxation": {"converged": true, "steps": 9, "energy_change_ev": -0.09, "largest_force_left_ev_per_angstrom": 0.027}, "structure_from_the_learned_potential": {"cubic_cell_side_angstrom": 10.54, "positions_angstrom": {"Al": [[3.678, 6.392, 6.06], [1.67, 7.811, 7.102], [2.96, 10.218, 8.404], [8.1, 2.012, 7.611], [5.037, 7.063, 1.128], [1.532, 3.466, 1.313], [10.268, 6.109, 0.513], [8.318, 4.665, 8.773], [7.007, 5.46, 0.448], [10.402, 0.99, 2.685], [8.572, 8.893, 1.193], [9.12, 3.829, 2.26], [4.499, 4.001, 2.167], [1.794, 8.742, 4.476], [4.635, 9.142, 5.533], [5.54, 3.617, 8.198], [2.864, 2.092, 9.307], [0.515, 8.79, 2.09]], "O": [[10.099, 1.44, 4.4], [5.517, 4.291, 6.538], [2.753, 4.271, 2.252], [5.233, 7.773, 2.727], [1.928, 1.113, 8.117], [9.798, 10.113, 1.716], [3.378, 9.591, 4.368], [1.249, 6.532, 10.218], [3.053, 6.571, 7.691], [8.949, 7.279, 5.385], [6.585, 7.2, 0.26], [6.499, 2.166, 8.25], [1.074, 7.624, 3.257], [9.353, 4.034, 4.022], [3.892, 3.32, 8.652], [8.337, 2.435, 5.927], [1.736, 8.985, 0.803], [1.013, 9.233, 6.1], [6.421, 9.497, 8.475], [0.092, 4.623, 1.546], [5.725, 10.325, 2.026], [8.362, 9.704, 10.169], [8.333, 5.687, 7.376], [4.888, 2.364, 1.696], [9.8, 7.631, 1.236], [4.262, 2.222, 5.146], [1.014, 10.111, 3.389], [7.688, 8.674, 2.707], [0.489, 3.363, 5.943], [3.933, 9.756, 7.043], [5.303, 4.215, 3.847], [5.22, 5.306, 1.209], [2.027, 8.703, 8.784], [6.11, 9.666, 4.569], [3.779, 7.564, 10.528], [5.09, 7.405, 5.842], [8.847, 5.548, 10.179], [3.262, 4.779, 5.453], [9.098, 2.123, 1.894], [2.311, 7.251, 5.419], [8.696, 0.35, 7.87], [7.755, 4.848, 1.942], [0.264, 6.702, 7.311], [3.612, 0.54, 9.865], [9.06, 3.084, 8.654], [8.765, 8.315, 7.794], [1.632, 3.057, 10.133], [6.567, 4.702, 9.291], [1.216, 1.839, 1.907]], "Si": [[8.005, 9.547, 8.573], [9.714, 2.871, 5.143], [6.141, 9.11, 2.998], [9.228, 6.955, 6.933], [4.567, 3.79, 5.283], [2.192, 7.869, 10.249]], "Sr": [[6.255, 1.728, 3.608], [5.45, 7.335, 8.464], [1.179, 5.381, 4.078], [7.121, 6.126, 4.135], [10.191, 1.284, 10.088], [9.222, 9.714, 5.394], [1.567, 4.606, 8.016], [5.962, 0.826, 10.305], [2.087, 1.103, 5.639], [3.199, 0.249, 2.003]]}}, "structure_relaxed_by_dft": {"cubic_cell_side_angstrom": 10.54, "positions_angstrom": {"Al": [[3.659, 6.387, 6.056], [1.687, 7.84, 7.101], [2.996, 10.22, 8.385], [8.083, 1.983, 7.606], [5.054, 7.063, 1.118], [1.542, 3.475, 1.305], [10.275, 6.112, 0.514], [8.338, 4.626, 8.778], [7.0, 5.465, 0.435], [10.408, 0.995, 2.687], [8.587, 8.895, 1.174], [9.115, 3.823, 2.233], [4.496, 4.021, 2.166], [1.791, 8.757, 4.476], [4.626, 9.089, 5.51], [5.546, 3.61, 8.17], [2.888, 2.096, 9.272], [0.514, 8.804, 2.108]], "O": [[10.05, 1.426, 4.396], [5.518, 4.286, 6.517], [2.754, 4.282, 2.256], [5.242, 7.772, 2.72], [1.998, 1.128, 8.049], [9.808, 10.112, 1.727], [3.379, 9.598, 4.366], [1.264, 6.544, 10.241], [3.054, 6.577, 7.692], [8.923, 7.291, 5.424], [6.598, 7.207, 0.244], [6.474, 2.136, 8.221], [1.048, 7.637, 3.279], [9.344, 4.007, 3.998], [3.902, 3.345, 8.648], [8.326, 2.459, 5.94], [1.738, 8.991, 0.827], [1.021, 9.264, 6.101], [6.412, 9.551, 8.554], [0.092, 4.617, 1.534], [5.702, 10.337, 2.048], [8.412, 9.736, 10.163], [8.43, 5.593, 7.35], [4.896, 2.391, 1.703], [9.809, 7.629, 1.249], [4.234, 2.236, 5.149], [1.025, 10.132, 3.392], [7.689, 8.714, 2.685], [0.472, 3.353, 5.935], [3.948, 9.609, 7.07], [5.286, 4.23, 3.847], [5.226, 5.308, 1.192], [2.032, 8.725, 8.798], [6.105, 9.632, 4.572], [3.783, 7.596, 10.539], [5.098, 7.351, 5.809], [8.873, 5.538, 10.16], [3.238, 4.773, 5.459], [9.112, 2.123, 1.853], [2.315, 7.283, 5.428], [8.678, 0.311, 7.824], [7.745, 4.834, 1.922], [0.269, 6.752, 7.332], [3.634, 0.555, 9.853], [9.043, 3.022, 8.683], [8.666, 8.251, 7.841], [1.645, 3.027, 10.129], [6.591, 4.665, 9.286], [1.231, 1.866, 1.948]], "Si": [[7.991, 9.543, 8.59], [9.697, 2.867, 5.138], [6.141, 9.112, 2.994], [9.227, 6.938, 6.962], [4.55, 3.801, 5.276], [2.193, 7.892, 10.258]], "Sr": [[6.21, 1.721, 3.635], [5.395, 7.423, 8.453], [1.186, 5.394, 4.052], [7.104, 6.077, 4.221], [10.2, 1.259, 10.099], [9.233, 9.695, 5.407], [1.576, 4.629, 8.008], [5.976, 0.898, 10.36], [2.035, 1.138, 5.583], [3.201, 0.259, 2.011]]}}, "run_times": ["a learned potential's quench at 7 K/ps in LAMMPS, 4 melts to a run, 4 runs (397 to 404 atoms): 3,441 to 3,460 s each on 4 vCPUs (AMD EPYC).", "a learned potential's quench of 6 small cells in LAMMPS (83 atoms): 175 s on 4 vCPUs (AMD EPYC).", "r²SCAN relaxation, 6 runs (80 to 83 atoms): 26 to 61 s each on 16 vCPUs (AMD EPYC, Intel Xeon).", "r²SCAN single point, 6 runs (80 to 83 atoms): 9 to 11 s each on 16 vCPUs (AMD EPYC).", "HSE06 single point, 6 runs (80 to 83 atoms): 20 to 25 s each on 16 vCPUs (AMD EPYC)."]}